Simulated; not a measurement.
{"series": "Competing phases: rock-salt CaO with 1 M for Ca in 16 formula units, stress-free", "what_changes": "M", "about": "These values are gathered from the members' own records, and the series may have further members that aren't given here. A pair of members is compared in the methods that have both. The methods disagree on it if two put it in opposite orders, each by more than any stated margin, and it's otherwise too close to tell if one is within that margin. Signs are counted likewise. A percentage is null where the mean size is within the margin. Agreement between methods doesn't show that they're right.", "quantities": [{"quantity": "its energy over the compounds into which it could split, in meV per formula unit", "methods_and_checks": ["DFT in VASP at 0 K, in small ordered cells, from structures that the learned potential PET-MAD proposed. Each functional has its own relaxations, but for HSE06, which is on the r²SCAN+rVV10 structures. For such cells it has no check against measurements. A doped cell is one arrangement in one shape of cell, either of which can decide the sign of a change."], "members": [{"member": "Ba", "r²SCAN+rVV10": 73.2, "PBEsol": 66.2, "LDA": 73.1, "HSE06": 69.3}, {"member": "Be", "r²SCAN+rVV10": 125.5, "PBEsol": 115.9, "LDA": 123.2, "HSE06": 119.7}, {"member": "Mg", "r²SCAN+rVV10": 48.9, "PBEsol": 41.0, "LDA": 42.7, "HSE06": 49.2}, {"member": "Sr", "r²SCAN+rVV10": 17.9, "PBEsol": 16.7, "LDA": 18.4, "HSE06": 18.0}, {"member": "Zn", "r²SCAN+rVV10": 43.9, "PBEsol": 42.7, "LDA": 44.0, "HSE06": 49.9}], "agreement": {"margin": 1.5, "all methods": {"on_each_member's_sign": {"agree": 5, "disagree": 0}, "on_each_pair's_order": {"agree": 9, "disagree": 1}}, "PBEsol against r²SCAN+rVV10": {"on_each_member's_sign": {"agree": 5, "disagree": 0}, "on_each_pair's_order": {"agree": 9, "disagree": 1}, "mean_difference": -5.38, "mean_absolute_difference_as_percent_of_the_mean_size": 8.7, "mean_absolute_difference_in_changes_between_members_as_percent_of_their_mean_size": 9.6}, "LDA against r²SCAN+rVV10": {"on_each_member's_sign": {"agree": 5, "disagree": 0}, "on_each_pair's_order": {"agree": 9, "disagree": 0, "too_close_to_tell": 1}, "mean_difference": -1.6, "mean_absolute_difference_as_percent_of_the_mean_size": 3.0, "mean_absolute_difference_in_changes_between_members_as_percent_of_their_mean_size": 6.5}, "HSE06 against r²SCAN+rVV10": {"on_each_member's_sign": {"agree": 5, "disagree": 0}, "on_each_pair's_order": {"agree": 9, "disagree": 0, "too_close_to_tell": 1}, "mean_difference": -0.66, "mean_absolute_difference_as_percent_of_the_mean_size": 5.2, "mean_absolute_difference_in_changes_between_members_as_percent_of_their_mean_size": 11.4}}}, {"quantity": "the wurtzite phase's energy over the rock-salt one's, in meV per formula unit", "methods_and_checks": ["DFT in VASP at 0 K, in small ordered cells, from structures that the learned potential PET-MAD proposed. Each functional has its own relaxations, but for HSE06, which is on the r²SCAN+rVV10 structures. Of the checks against measurements that bear on such cells, r²SCAN+rVV10 passed 1 and missed none, as the members' records say. A doped cell is one arrangement in one shape of cell, either of which can decide the sign of a change."], "members": [{"member": "Be", "r²SCAN+rVV10": 219.3, "PBEsol": 162.5, "LDA": 202.8, "HSE06": 142.2}, {"member": "Zn", "r²SCAN+rVV10": 218.7, "PBEsol": 157.7, "LDA": 198.1, "HSE06": 134.8}], "agreement": {"margin": 1.5, "all methods": {"on_each_member's_sign": {"agree": 2, "disagree": 0}, "on_each_pair's_order": {"agree": 0, "disagree": 0, "too_close_to_tell": 1}}, "PBEsol against r²SCAN+rVV10": {"on_each_member's_sign": {"agree": 2, "disagree": 0}, "on_each_pair's_order": {"agree": 0, "disagree": 0, "too_close_to_tell": 1}, "mean_difference": -58.9, "mean_absolute_difference_as_percent_of_the_mean_size": 26.9, "mean_absolute_difference_in_changes_between_members_as_percent_of_their_mean_size": null}, "LDA against r²SCAN+rVV10": {"on_each_member's_sign": {"agree": 2, "disagree": 0}, "on_each_pair's_order": {"agree": 0, "disagree": 0, "too_close_to_tell": 1}, "mean_difference": -18.5, "mean_absolute_difference_as_percent_of_the_mean_size": 8.5, "mean_absolute_difference_in_changes_between_members_as_percent_of_their_mean_size": null}, "HSE06 against r²SCAN+rVV10": {"on_each_member's_sign": {"agree": 2, "disagree": 0}, "on_each_pair's_order": {"agree": 0, "disagree": 0, "too_close_to_tell": 1}, "mean_difference": -80.5, "mean_absolute_difference_as_percent_of_the_mean_size": 36.8, "mean_absolute_difference_in_changes_between_members_as_percent_of_their_mean_size": null}}}]}